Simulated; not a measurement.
{"material": "Pm-3m SrTiO₃(100) on I-4 Cu₂ZnSnS₄(100)", "family": "junctions of semiconductors and insulators", "design": {"substrate": "Cu2ZnSnS4", "film": "SrTiO3", "fit": 1}, "method": "One abrupt interface between two stoichiometric slabs in vacuum, at 0 K, with the film strained to the substrate. Indices are on the axes of each space group's standard setting. Each crystal was relaxed beforehand in r²SCAN+rVV10 in VASP. The learned potential PET-MAD ranked its faces and endings, and with D3 chose the arrangement, and but for magnetic metals and some other magnets set the film's thinning and inner displacements and each slab's far face, which DFT holds as they are. r²SCAN+rVV10 in our DFT code (PAW, 480 eV, dipole correction) relaxed up to 6 Å on each side of the interface, and the same atoms of each slab alone, for up to three pairs of endings. The values are those of the pair with the highest work of separation less the cost of its two cuts, which is the potential's less what the bare slabs gain in DFT. That pair's bare substrate is then looked up in a table, made once beforehand, of the slabs that this library's calculations relaxed for the same cut of that face. The lowest in the same cell and on the same k-mesh is taken, unless one on another mesh, or in a smaller cell that tiles this one, is clearly lower. Any with more paired anions is passed over. The table's slab is run as it stands, in this cell and on this k-mesh, and here it's 0.25 J/m² lower than the search's own. So the work of separation, the substrate's bare levels and the dipole are that slab's. The bare film is the search's own, and may not be its lowest. The film is then joined to that slab again, as it is wherever under 0.5 J/m² of work is left. On that build the new cell ends 0.35 J/m² below the first, so it's reported, and its positions from the learned potential are that placing's. The single points of both bare slabs are then that build's too, as are the bulk runs that line the slabs up. HSE06's edges are from an earlier build, and keep the places that they have there against the middle of r²SCAN+rVV10's gap. Band edges are those of the unstrained bulk crystals in HSE06, plus any spin–orbit shift, lined up by the atoms' potentials in each slab's middle, and followed to the interface along any field there. The spin–orbit shifts of Cu₂ZnSnS₄ and SrTiO₃ are from r²SCAN in VASP.", "check_against_measurements": {"summary": "The valence offsets were compared with published measurements on 103 pairs, whatever face was measured, and the conduction offsets on 40, many of them derived from measured gaps. They were 0.91 and 0.93 eV off (root mean square). Half of the valence offsets were within 0.38 eV, but 19 missed by over 1 eV, and the worst by 3.9 eV. Sorted afterwards, those with a face that is said to be made neutral by a partly filled plane, or with a warning of a field, did no better than predicting no change, and those with a gap of over 6 eV were about 1.2 eV off. The work and the dipole are unchecked. About a fifth of the library was added after this comparison: most of its magnets, ordered alloys and semimetals, every crystal of over 24 atoms, and those with Pr, Nd or a noble gas.", "properties": {"valence offset": {"bar": "missed, with a mean error in a change of 0.92 eV, against a bar of 0.35 and 1.76 for predicting no change", "least_change_taken_as_resolved": "0.95 eV"}, "conduction offset": {"bar": "missed, with a mean error in a change of 0.70 eV, against a bar of 0.35 and 1.42 for predicting no change", "least_change_taken_as_resolved": "0.95 eV"}}}, "known_limit": "Our DFT code often warns that a k-mesh, which is shifted off Γ, lacks the crystal's symmetry. For 107 bulk crystals with that warning, the HSE06 gaps were within 0.1 eV of VASP's. Its effect on the slabs is untested.", "warnings": ["Nothing tests how far the two crystals would react in time, or whether this interface could be grown. Other faces, endings or oxygen contents can give very different values."], "caution": "Some of these results are doubtful; see the notes after them.", "substrate": {"formula": "Cu2ZnSnS4", "space_group": "I-4", "lattice_lengths_A": [5.396, 5.396, 10.769], "face": "(100)", "cells_in_the_ending": 1, "outer_planes_before_relaxing": "S₂, Cu₂ZnSn at 1.4 Å, S₄ at 2.8 Å (the cut goes through a plane of S₄, and leaves it partly filled, with S₂)", "on_the_relaxed_bare_face": "each element's outermost atom lies at a depth of 0.0 Å for Cu, 0.0 Å for S, 1.5 Å for Sn and 2.0 Å for Zn", "hse06_gap_eV": 1.33, "r2scan_rvv10_gap_without_spin_orbit_coupling_eV": 0.49, "spin_orbit_coupling_included": true, "bare_ionisation_energy_eV": null, "bare_electron_affinity_eV": null}, "film": {"formula": "SrTiO3", "space_group": "Pm-3m", "lattice_lengths_A": [3.902, 3.902, 3.902], "face": "(100)", "cells_in_the_ending": 1, "outer_planes_before_relaxing": "SrO, TiO₂ at 2.0 Å", "on_the_relaxed_bare_face": "each element's outermost atom lies at a depth of 0.0 Å for O, 0.1 Å for Sr and 1.9 Å for Ti", "note": "The lattice lengths are the unstrained crystal's, and the bare levels the strained film's.", "hse06_gap_eV": 3.34, "r2scan_rvv10_gap_without_spin_orbit_coupling_eV": 2.26, "spin_orbit_coupling_included": true, "bare_ionisation_energy_eV": null, "bare_electron_affinity_eV": null}, "fit": "4 cells of SrTiO₃(100) on 1 of Cu₂ZnSnS₄(100), with [011] along [010], in 58.1 Å² and 172 atoms; the film is strained by −2.2% and −2.4% in the plane and +1.7% along its normal", "values": {"valence_offset_eV": null, "conduction_offset_eV": null, "work_of_separation_J_per_m2": null, "shortest_distance_across_A": 1.92, "interface_dipole_eV": null, "alignment": null}, "standard_errors": {}, "definitions": {"valence_offset_eV": "The film's valence edge less the substrate's.", "conduction_offset_eV": "The film's conduction edge less the substrate's.", "work_of_separation_J_per_m2": "The energy to part the interface into two relaxed slabs, with the film still strained.", "shortest_distance_across_A": "The shortest distance between an atom of the substrate and one of the film.", "interface_dipole_eV": "How far joining raises the film's levels against the substrate's, from where a common vacuum level puts them."}, "search": ["Cu₂ZnSnS₄ ends, before relaxing and in one cell of its face, in S₂, Cu₂ZnSn at 1.4 Å, S₄ at 2.8 Å (the cut goes through a plane of S₄, and leaves it partly filled, with S₂)", "SrTiO₃ ends, before relaxing and in one cell of its face, in SrO, TiO₂ at 2.0 Å"], "other_endings": null, "bonding": "shortest distance across 1.92 Å (O–Cu, the film's atom first); contacts within 1.17 times their covalent radii and 0.7 Å of both atoms' shortest: O–Cu 1.7 per nm² at 1.92 Å, Sr–S 3.4 per nm² at 3.26–3.31 Å", "structure": {"cell_A": [[5.396, 0.0, 0.0], [0.0, 10.769, 0.0], [0.0, 0.0, 60.48]], "symbols": "S S Cu Cu Zn Sn S S S S Cu Cu Zn Sn S S S S Cu Cu Zn Sn S S S S Cu Cu Zn Sn S S S S Cu Cu Zn Sn S S S S Cu Cu Zn Sn S S S S Cu Cu Zn Sn S S S S Cu Cu Zn Sn S S S S Cu Cu Zn Sn S S Ti O O Sr O Ti O O Sr O Ti O O Sr O Ti O O Sr O Ti O O Sr O Ti O O Sr O Ti O O Sr O Ti O O Sr O Ti O O Sr O Ti O O Sr O Ti O O Sr O Ti O O Sr O Ti O O Sr O Ti O O Sr O Ti O O Sr O Ti O O Sr O Ti O O Sr O Ti O O Sr O Ti O O Sr O Ti O O Sr O", "substrate_atoms": 72, "positions_from_the_learned_potential_A": [[3.94, 6.58, 7.74], [1.43, 9.62, 7.68], [0.26, 10.19, 9.38], [2.69, 2.67, 10.21], [5.15, 5.97, 9.44], [2.66, 8.16, 8.99], [1.24, 1.17, 10.54], [4.14, 4.16, 10.59], [4.06, 9.38, 10.67], [1.42, 6.75, 10.69], [2.73, 5.37, 11.96], [0.02, 8.05, 11.95], [2.71, 10.72, 11.96], [0.03, 2.68, 12.05], [4.1, 6.69, 13.26], [1.26, 9.46, 13.3], [1.46, 4.11, 13.4], [3.98, 1.28, 13.43], [0.0, 0.0, 14.69], [2.7, 2.69, 14.69], [0.0, 5.38, 14.69], [2.7, 8.08, 14.69], [1.39, 1.3, 15.96], [3.97, 4.08, 15.99], [4.13, 9.47, 16.08], [1.31, 6.68, 16.12], [2.7, 5.38, 17.39], [0.0, 8.08, 17.39], [2.7, 0.0, 17.39], [0.0, 2.69, 17.39], [4.09, 6.68, 18.66], [1.27, 9.47, 18.69], [1.43, 4.08, 18.78], [4.0, 1.3, 18.81], [0.0, 0.0, 20.08], [2.7, 2.69, 20.08], [0.0, 5.38, 20.08], [2.7, 8.08, 20.08], [1.39, 1.3, 21.36], [3.97, 4.08, 21.39], [4.13, 9.47, 21.48], [1.31, 6.68, 21.51], [2.7, 5.38, 22.78], [0.0, 8.08, 22.78], [2.7, 0.0, 22.78], [0.0, 2.69, 22.78], [4.09, 6.68, 24.05], [1.27, 9.47, 24.09], [1.43, 4.08, 24.18], [4.0, 1.3, 24.21], [0.0, 0.0, 25.48], [2.7, 2.69, 25.48], [0.0, 5.38, 25.48], [2.7, 8.08, 25.48], [1.38, 1.31, 26.74], [3.98, 4.07, 26.79], [4.12, 9.48, 26.87], [1.3, 6.67, 26.91], [2.61, 5.28, 28.18], [5.39, 8.08, 28.17], [2.74, 0.09, 28.17], [5.38, 2.67, 28.21], [4.01, 6.69, 29.37], [1.32, 9.46, 29.43], [1.47, 3.94, 29.64], [3.97, 1.35, 29.65], [5.39, 8.24, 32.42], [5.07, 10.39, 30.56], [0.37, 5.72, 30.4], [2.79, 8.17, 30.91], [3.9, 9.74, 32.39], [1.39, 6.65, 32.23], [3.01, 0.24, 52.69], [1.67, 9.66, 52.8], [1.67, 1.58, 52.8], [0.32, 0.24, 50.92], [3.02, 0.24, 50.83], [3.01, 0.24, 48.83], [1.67, 9.66, 48.85], [1.67, 1.59, 48.85], [0.32, 0.24, 46.88], [3.01, 0.24, 46.88], [3.01, 0.24, 44.9], [1.67, 9.66, 44.9], [1.67, 1.59, 44.9], [0.32, 0.24, 42.91], [3.01, 0.24, 42.91], [3.01, 0.24, 40.93], [1.67, 9.66, 40.93], [1.67, 1.59, 40.93], [0.32, 0.24, 39.0], [3.01, 0.24, 38.95], [3.01, 0.24, 36.93], [1.48, 9.85, 36.96], [1.85, 1.77, 36.97], [0.32, 0.24, 35.12], [3.02, 0.24, 34.98], [3.01, 5.63, 52.69], [1.67, 4.28, 52.8], [1.67, 6.97, 52.8], [0.32, 5.63, 50.92], [3.02, 5.62, 50.83], [3.01, 5.62, 48.83], [1.67, 4.27, 48.85], [1.67, 6.97, 48.85], [0.32, 5.62, 46.88], [3.01, 5.62, 46.88], [3.01, 5.62, 44.9], [1.67, 4.28, 44.9], [1.67, 6.97, 44.9], [0.32, 5.62, 42.91], [3.01, 5.62, 42.91], [3.01, 5.62, 40.93], [1.67, 4.28, 40.93], [1.67, 6.97, 40.93], [0.32, 5.62, 39.0], [3.01, 5.62, 38.95], [3.01, 5.62, 36.93], [1.48, 4.46, 36.97], [1.85, 7.16, 36.97], [0.32, 5.62, 35.12], [3.02, 5.62, 34.98], [0.32, 2.93, 52.69], [4.37, 1.58, 52.8], [4.37, 4.28, 52.8], [3.01, 2.93, 50.92], [0.32, 2.93, 50.83], [0.31, 2.93, 48.83], [4.37, 1.58, 48.85], [4.37, 4.28, 48.85], [3.01, 2.93, 46.88], [0.32, 2.93, 46.88], [0.32, 2.93, 44.9], [4.36, 1.59, 44.9], [4.36, 4.28, 44.9], [3.01, 2.93, 42.91], [0.32, 2.93, 42.91], [0.32, 2.93, 40.93], [4.36, 1.59, 40.93], [4.36, 4.28, 40.93], [3.01, 2.93, 39.0], [0.32, 2.93, 38.95], [0.32, 2.93, 36.93], [4.55, 1.4, 36.97], [4.18, 4.09, 36.97], [3.01, 2.93, 35.12], [0.32, 2.93, 34.98], [0.32, 8.32, 52.69], [4.37, 6.97, 52.8], [4.37, 9.66, 52.8], [3.01, 8.32, 50.92], [0.32, 8.32, 50.83], [0.31, 8.32, 48.83], [4.37, 6.97, 48.85], [4.37, 9.66, 48.85], [3.01, 8.32, 46.88], [0.32, 8.32, 46.88], [0.32, 8.32, 44.9], [4.36, 6.97, 44.9], [4.36, 9.66, 44.9], [3.01, 8.32, 42.91], [0.32, 8.32, 42.91], [0.32, 8.32, 40.93], [4.36, 6.97, 40.93], [4.36, 9.66, 40.93], [3.01, 8.32, 39.0], [0.32, 8.32, 38.95], [0.32, 8.32, 36.93], [4.55, 6.78, 36.97], [4.18, 9.48, 36.97], [3.01, 8.32, 35.12], [0.32, 8.32, 34.98]], "relaxed_positions_A": [[3.94, 6.58, 7.74], [1.43, 9.62, 7.68], [0.26, 10.19, 9.38], [2.69, 2.67, 10.21], [5.15, 5.97, 9.44], [2.66, 8.16, 8.99], [1.24, 1.17, 10.54], [4.14, 4.16, 10.59], [4.06, 9.38, 10.67], [1.42, 6.75, 10.69], [2.73, 5.37, 11.96], [0.02, 8.05, 11.95], [2.71, 10.72, 11.96], [0.03, 2.68, 12.05], [4.1, 6.69, 13.26], [1.26, 9.46, 13.3], [1.46, 4.11, 13.4], [3.98, 1.28, 13.43], [0.0, 0.0, 14.69], [2.7, 2.69, 14.69], [0.0, 5.38, 14.69], [2.7, 8.08, 14.69], [1.39, 1.3, 15.96], [3.97, 4.08, 15.99], [4.13, 9.47, 16.08], [1.31, 6.68, 16.12], [2.7, 5.38, 17.39], [0.0, 8.08, 17.39], [2.7, 0.0, 17.39], [0.0, 2.69, 17.39], [4.09, 6.68, 18.66], [1.27, 9.47, 18.69], [1.43, 4.08, 18.78], [4.0, 1.3, 18.81], [0.0, 0.0, 20.08], [2.7, 2.69, 20.08], [0.0, 5.38, 20.08], [2.7, 8.08, 20.08], [1.39, 1.3, 21.36], [3.97, 4.08, 21.39], [4.13, 9.47, 21.48], [1.31, 6.68, 21.51], [2.7, 5.38, 22.78], [0.0, 8.08, 22.78], [2.7, 0.0, 22.78], [0.0, 2.69, 22.78], [4.09, 6.68, 24.05], [1.27, 9.47, 24.09], [1.43, 4.08, 24.18], [4.0, 1.3, 24.21], [0.0, 0.0, 25.48], [2.7, 2.69, 25.48], [0.0, 5.38, 25.48], [2.7, 8.08, 25.48], [1.38, 1.31, 26.73], [3.98, 4.07, 26.78], [4.12, 9.49, 26.86], [1.3, 6.67, 26.9], [2.58, 5.24, 28.16], [5.38, 8.08, 28.14], [2.73, 0.08, 28.17], [5.38, 2.66, 28.2], [4.0, 6.67, 29.31], [1.3, 9.45, 29.4], [1.46, 3.91, 29.64], [3.95, 1.37, 29.65], [5.52, 8.25, 33.06], [5.06, 10.41, 30.49], [0.34, 5.71, 30.33], [2.78, 8.14, 30.84], [3.97, 9.62, 32.29], [1.35, 6.64, 32.14], [3.03, 0.26, 52.73], [1.68, 9.68, 52.84], [1.68, 1.6, 52.84], [0.33, 0.26, 50.95], [3.03, 0.26, 50.86], [3.02, 0.26, 48.87], [1.69, 9.68, 48.89], [1.68, 1.61, 48.89], [0.33, 0.26, 46.92], [3.03, 0.26, 46.92], [3.03, 0.26, 44.93], [1.68, 9.68, 44.93], [1.68, 1.61, 44.93], [0.33, 0.26, 42.95], [3.03, 0.26, 42.95], [3.03, 0.26, 40.97], [1.68, 9.68, 40.97], [1.68, 1.61, 40.97], [0.33, 0.28, 39.03], [3.03, 0.24, 39.0], [3.02, 0.27, 36.95], [1.48, 9.87, 36.98], [1.87, 1.81, 37.03], [0.32, 0.28, 35.11], [3.0, 0.32, 35.06], [3.03, 5.65, 52.73], [1.68, 4.3, 52.84], [1.68, 6.99, 52.84], [0.33, 5.65, 50.95], [3.03, 5.64, 50.86], [3.02, 5.65, 48.87], [1.69, 4.3, 48.89], [1.68, 6.99, 48.89], [0.33, 5.65, 46.92], [3.03, 5.65, 46.92], [3.03, 5.65, 44.93], [1.68, 4.3, 44.93], [1.68, 6.99, 44.93], [0.33, 5.65, 42.95], [3.03, 5.65, 42.95], [3.03, 5.65, 40.97], [1.68, 4.3, 40.97], [1.68, 6.99, 40.97], [0.33, 5.62, 39.02], [3.03, 5.66, 39.0], [3.03, 5.64, 36.94], [1.49, 4.49, 37.01], [1.86, 7.18, 36.99], [0.34, 5.61, 35.12], [3.05, 5.62, 35.05], [0.33, 2.95, 52.73], [4.38, 1.6, 52.84], [4.38, 4.3, 52.84], [3.03, 2.96, 50.95], [0.33, 2.95, 50.86], [0.32, 2.95, 48.87], [4.38, 1.6, 48.89], [4.38, 4.3, 48.89], [3.03, 2.95, 46.92], [0.33, 2.95, 46.92], [0.33, 2.95, 44.93], [4.38, 1.61, 44.93], [4.38, 4.3, 44.93], [3.03, 2.95, 42.95], [0.33, 2.95, 42.95], [0.33, 2.95, 40.97], [4.38, 1.61, 40.97], [4.38, 4.3, 40.97], [3.03, 2.95, 39.03], [0.33, 2.95, 39.0], [0.33, 2.95, 36.96], [4.58, 1.41, 37.02], [4.18, 4.1, 37.02], [3.02, 2.95, 35.12], [0.33, 2.95, 35.03], [0.33, 8.34, 52.73], [4.38, 6.99, 52.84], [4.38, 9.68, 52.84], [3.03, 8.34, 50.95], [0.33, 8.34, 50.86], [0.32, 8.34, 48.87], [4.38, 6.99, 48.89], [4.38, 9.68, 48.89], [3.03, 8.34, 46.92], [0.33, 8.34, 46.92], [0.33, 8.34, 44.93], [4.38, 6.99, 44.93], [4.38, 9.68, 44.93], [3.03, 8.34, 42.95], [0.33, 8.34, 42.95], [0.33, 8.34, 40.97], [4.38, 6.99, 40.97], [4.38, 9.68, 40.97], [3.03, 8.34, 39.03], [0.32, 8.34, 38.96], [0.33, 8.34, 37.03], [4.57, 6.81, 36.97], [4.19, 9.48, 36.97], [3.0, 8.34, 35.13], [0.37, 8.35, 34.96]], "largest_force_eV_per_A": 0.052}, "notes_on_the_results": {"warnings": ["Cu₂ZnSnS₄'s bare levels, and so the dipole, are those of its partly filled plane, and may be far from a real surface's. So may the line-up, where the crystals hardly bond.", "Alone, the slab of SrTiO₃ carries a field.", "The joined cell has rearranged, moving an atom of Cu in Cu₂ZnSnS₄ by 3.9 Å, and another search could end elsewhere.", "Alone, the slab of Cu₂ZnSnS₄ has rearranged, moving an atom of Cu by 3.9 Å. Its bare levels are that slab's, and the work is measured against it.", "The comparison with measurements had each search's own bare slabs and joined cell, so it doesn't test a work that is found this way."], "why_null": "Values of bare_ionisation_energy_eV, bare_electron_affinity_eV, valence_offset_eV, conduction_offset_eV, work_of_separation_J_per_m2, interface_dipole_eV, alignment and other_endings that aren't known to be sound are left out."}, "run_times": ["structure search with the learned potential PET-MAD and D3 (172 atoms): 448 s on 16 vCPUs (AMD EPYC).", "r²SCAN+rVV10 potentials and edges of a bulk crystal in our DFT code, 2 runs (5 to 8 atoms): 4 to 14 s each on 16 vCPUs (AMD EPYC).", "HSE06 band edges of a bulk crystal in our DFT code, 2 runs (5 to 8 atoms): 5 to 19 s each on 16 vCPUs (AMD EPYC, Intel Xeon).", "r²SCAN+rVV10 relaxation of a slab in our DFT code, 8 runs (72 to 172 atoms): 64 to 2,497 s each on 16 vCPUs (AMD EPYC).", "r²SCAN+rVV10 single point of a slab in our DFT code, 7 runs (72 to 172 atoms): 28 to 331 s each on 16 vCPUs (AMD EPYC).", "r²SCAN+rVV10 single point of the table's slab in our DFT code (72 atoms): 190 s on 16 vCPUs (Intel Xeon).", "r²SCAN+rVV10 single point of a slab in our DFT code, 2 runs (172 atoms): 275 to 689 s each on 16 vCPUs (AMD EPYC, Intel Xeon).", "r²SCAN+rVV10 single point of a slab in our DFT code, 2 runs (72 to 100 atoms): 60 to 90 s each on 8 vCPUs (AMD EPYC).", "potentials and band edges of a bulk crystal in our DFT code, in r²SCAN+rVV10, 2 runs (5 to 8 atoms): 9 to 35 s each on 16 vCPUs (Intel Xeon).", "search of a film's placings with the learned potential PET-MAD and D3 (172 atoms): 88 s on 16 vCPUs (AMD EPYC).", "r²SCAN+rVV10 relaxation of a slab in our DFT code (172 atoms): 979 s on 32 vCPUs (Intel Xeon).", "HSE06 band edges of Cu₂ZnSnS₄, at listed points and over the zone, in our DFT code (8 atoms): 18 s on 16 vCPUs (AMD EPYC).", "HSE06 band edges of SrTiO₃, at listed points and over the zone, in our DFT code (5 atoms): 12 s on 16 vCPUs (Intel Xeon)."]}